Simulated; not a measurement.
{"title": "A radical breaks one of a surface atom's bonds (the etchant: H; the surface: Ge(111), with one Cl on each top Ge atom; the site: 1; the bond: to *Ge (a back bond); the atom's end groups: Cl₂; the atom's bonds to the solid: 2; the atom that the radical attacks: the reacting one; the earlier steps: 1 × Cl₂)", "sort": "a radical breaks one of a surface atom's bonds", "series": [{"series": "A radical breaks one of a surface atom's bonds (the surface: Ge(111), with one Cl on each top Ge atom; the site: 1; the bond: to *Ge (a back bond); the atom's end groups: Cl₂; the atom's bonds to the solid: 2; the atom that the radical attacks: the reacting one; the earlier steps: 1 × Cl₂)", "what_changes": "the etchant", "here": "H"}, {"series": "A radical breaks one of a surface atom's bonds (the etchant: H; the atom's end groups: Cl₂; the atom's bonds to the solid: 2; the atom that the radical attacks: the reacting one; the earlier steps: 1 × Cl₂; the kind of bond: one to the solid)", "what_changes": "the surface and its site, and where an atom has unlike bonds the one that breaks", "here": "Ge(111), with one Cl on each top Ge atom; site 1; (*Ge)₂GeCl₂; bond to *Ge (a back bond)"}, {"series": "A radical breaks one of a surface atom's bonds (the etchant: H; the surface: Ge(111), with one Cl on each top Ge atom; the site: 1; the atom's end groups at first: Cl; the atom that the radical attacks: the reacting one; the kind of bond: one to the solid; the earlier steps' gas: Cl₂)", "what_changes": "the number of earlier steps on that atom", "here": "1, (*Ge)₂GeCl₂, bond to *Ge (a back bond)"}, {"series": "A radical breaks one of a surface atom's bonds (the etchant: H; the surface: Ge(111), with one X on each top Ge atom; the site: 1; the bond: to *Ge (a back bond); the atom's end groups: X₂; the atom's bonds to the solid: 2; the atom that the radical attacks: the reacting one; the earlier steps: 1 × X₂)", "what_changes": "the halogen X", "here": "Cl"}], "method": "The structures were to be converged with r²SCAN+rVV10 on a slab, in the DFT code, after any search for them with a learned potential.", "no_result": "The step wasn't searched, since the product of the earlier step (*Ge)₃GeCl + Cl₂(g) → (*Ge)₂GeCl₂ + *GeCl rearranged as it relaxed. ", "run_times": ["search for the lowest product with the learned potential PET-MAD and D3(BJ), 2 runs (74 atoms): 230 to 250 s each on 16 vCPUs (AMD EPYC).", "r²SCAN+rVV10 relaxation, with the learned potential PET-MAD choosing the steps, 3 runs (72 to 74 atoms): 84 to 90 s each on 16 vCPUs (AMD EPYC, Intel Xeon).", "r²SCAN+rVV10 single point, with a search for lower electronic states, 3 runs (72 to 74 atoms): 91 to 204 s each on 16 vCPUs (AMD EPYC, Intel Xeon).", "r²SCAN+rVV10 relaxation of a molecule in the DFT code, with the learned potential PET-MAD choosing the steps (2 atoms): 10 s on 8 vCPUs (AMD EPYC).", "r²SCAN+rVV10 single point of a molecule in the DFT code, with a search for lower electronic states (2 atoms): 13 s on 8 vCPUs (AMD EPYC)."]}